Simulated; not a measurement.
{"series": "Reactions with HCl in the gas: addition, by its H–Cl, at a precursor's (CH3)3CN", "what_changes": "the precursor, which may be a fragment of one or the product of its earlier exchanges, and may never have been made", "about": "These values are gathered from the members' own records, and the series may have further members that aren't given here. A pair of members is compared in the methods that have both. The methods disagree on it if two put it in opposite orders, each by more than any stated margin, and it's otherwise too close to tell if one is within that margin. Signs are counted likewise. A percentage is null where the mean size is within the margin. Agreement between methods doesn't show that they're right.", "quantities": [{"quantity": "the reaction's enthalpy at 298 K, in kJ/mol", "methods_and_checks": ["Single points in def2-TZVPD in PySCF, on ωB97X-D3(BJ) structures (or in a few cases ωB97X-V's) that the learned potential OrbMol-v2 proposed, with harmonic thermal terms. Each is one reaction of free molecules in the gas, which was listed by rule, and the pair may react faster in another way. Against measurements on small molecules, ωB97M-V missed three of our five marks. Its reaction enthalpies are off by 7 kJ/mol on average (8%) in 27 cases with no transition metal, which passed, and by 20 (24%) in 14 with one, which missed. Its 16 rates of abstraction are off threefold on average, which passed. Its 12 other rates are off twentyfold, and their changes between like cases by 106%, which missed. The worst are its only two of transition metals: Ti(NMe2)4 with NH3 is ten million times too slow, for no known reason, and Fe(CO)4 with H2, which changes spin, 20,000 times too fast. Its 20 activation energies are off by 7 kJ/mol (42%), which missed. In that order CCSD(T), which lacks that Ti case, is off by 6%, 16%, elevenfold, eightfold and 21%. Four more cases have no calculated rate. Nearly all the rates are of silanes and germanes, and none is of Mo, W, Ru, Rh or Ir, nor of an exchange between centres, a silylation, an addition to an oxo or a transfer of O."], "members": [{"member": "Mo((CH3)3CN)2(N(CH3)2)2 + HCl → Mo((CH3)3CNH)((CH3)3CN)(N(CH3)2)2Cl", "note": "Its own record has doubts.", "ωB97M-V": -81.6, "PW6B95-D3(BJ)": -84.6, "PBE0-D3(BJ)": -82.6, "r²SCAN-D4": -88.9}, {"member": "Mo((CH3)3CN)2Cl2 + HCl → Mo((CH3)3CNH)((CH3)3CN)Cl3", "note": "Its own record has doubts.", "ωB97M-V": -67.4, "PW6B95-D3(BJ)": -69.9, "PBE0-D3(BJ)": -70.8, "r²SCAN-D4": -72.9}, {"member": "Nb((CH3)3CN)(N(CH3)2)3 + HCl → Nb((CH3)3CNH)(N(CH3)2)3Cl", "note": "Its own record has doubts.", "ωB97M-V": -123.3, "PW6B95-D3(BJ)": -122.1, "PBE0-D3(BJ)": -123.8, "r²SCAN-D4": -131.6}, {"member": "Ta((CH3)3CN)(N(CH3)2)3 + HCl → Ta((CH3)3CNH)(N(CH3)2)3Cl", "note": "Its own record has doubts.", "ωB97M-V": -149.4, "PW6B95-D3(BJ)": -145.2, "PBE0-D3(BJ)": -146.3, "r²SCAN-D4": -151.6}, {"member": "W((CH3)3CN)2(N(CH3)2)2 + HCl → W((CH3)3CNH)((CH3)3CN)(N(CH3)2)2Cl", "note": "Its own record has doubts.", "ωB97M-V": -94.9, "PW6B95-D3(BJ)": -96.7, "PBE0-D3(BJ)": -95.0, "r²SCAN-D4": -99.8}], "agreement": {"margin": 4.0, "all methods": {"on_each_member's_sign": {"agree": 5, "disagree": 0}, "on_each_pair's_order": {"agree": 10, "disagree": 0}}, "PW6B95-D3(BJ) against ωB97M-V": {"on_each_member's_sign": {"agree": 5, "disagree": 0}, "on_each_pair's_order": {"agree": 10, "disagree": 0}, "mean_difference": -0.38, "mean_absolute_difference_as_percent_of_the_mean_size": 2.5, "mean_absolute_difference_in_changes_between_members_as_percent_of_their_mean_size": 8.8}, "PBE0-D3(BJ) against ωB97M-V": {"on_each_member's_sign": {"agree": 5, "disagree": 0}, "on_each_pair's_order": {"agree": 10, "disagree": 0}, "mean_difference": -0.38, "mean_absolute_difference_as_percent_of_the_mean_size": 1.6, "mean_absolute_difference_in_changes_between_members_as_percent_of_their_mean_size": 6.8}, "r²SCAN-D4 against ωB97M-V": {"on_each_member's_sign": {"agree": 5, "disagree": 0}, "on_each_pair's_order": {"agree": 10, "disagree": 0}, "mean_difference": -5.64, "mean_absolute_difference_as_percent_of_the_mean_size": 5.5, "mean_absolute_difference_in_changes_between_members_as_percent_of_their_mean_size": 7.1}}}, {"quantity": "the enthalpy of the fastest path's highest saddle over the free reactants at 298 K, in kJ/mol", "methods_and_checks": ["Single points in def2-TZVPD in PySCF, on ωB97X-D3(BJ) structures (or in a few cases ωB97X-V's) that the learned potential OrbMol-v2 proposed, with harmonic thermal terms. Each is one reaction of free molecules in the gas, which was listed by rule, and the pair may react faster in another way. Against measurements on small molecules, ωB97M-V missed three of our five marks. Its reaction enthalpies are off by 7 kJ/mol on average (8%) in 27 cases with no transition metal, which passed, and by 20 (24%) in 14 with one, which missed. Its 16 rates of abstraction are off threefold on average, which passed. Its 12 other rates are off twentyfold, and their changes between like cases by 106%, which missed. The worst are its only two of transition metals: Ti(NMe2)4 with NH3 is ten million times too slow, for no known reason, and Fe(CO)4 with H2, which changes spin, 20,000 times too fast. Its 20 activation energies are off by 7 kJ/mol (42%), which missed. In that order CCSD(T), which lacks that Ti case, is off by 6%, 16%, elevenfold, eightfold and 21%. Four more cases have no calculated rate. Nearly all the rates are of silanes and germanes, and none is of Mo, W, Ru, Rh or Ir, nor of an exchange between centres, a silylation, an addition to an oxo or a transfer of O."], "members": [{"member": "Mo((CH3)3CN)2(N(CH3)2)2 + HCl → Mo((CH3)3CNH)((CH3)3CN)(N(CH3)2)2Cl", "note": "Its own record has doubts.", "ωB97M-V": -31.8, "PW6B95-D3(BJ)": -34.7, "PBE0-D3(BJ)": -46.5, "r²SCAN-D4": -51.9}, {"member": "Mo((CH3)3CN)2Cl2 + HCl → Mo((CH3)3CNH)((CH3)3CN)Cl3", "note": "Its own record has doubts.", "ωB97M-V": 11.2, "PW6B95-D3(BJ)": 8.7, "PBE0-D3(BJ)": -0.8, "r²SCAN-D4": -6.2}, {"member": "Nb((CH3)3CN)(N(CH3)2)3 + HCl → Nb((CH3)3CNH)(N(CH3)2)3Cl", "note": "Its own record has doubts.", "ωB97M-V": -35.0, "PW6B95-D3(BJ)": -35.4, "PBE0-D3(BJ)": -49.3, "r²SCAN-D4": -56.5}, {"member": "W((CH3)3CN)2(N(CH3)2)2 + HCl → W((CH3)3CNH)((CH3)3CN)(N(CH3)2)2Cl", "note": "Its own record has doubts.", "ωB97M-V": -31.8, "PW6B95-D3(BJ)": -34.1, "PBE0-D3(BJ)": -45.9, "r²SCAN-D4": -50.9}], "agreement": {"margin": 4.0, "all methods": {"on_each_member's_sign": {"agree": 3, "disagree": 1}, "on_each_pair's_order": {"agree": 3, "disagree": 0, "too_close_to_tell": 3}}, "PW6B95-D3(BJ) against ωB97M-V": {"on_each_member's_sign": {"agree": 4, "disagree": 0}, "on_each_pair's_order": {"agree": 3, "disagree": 0, "too_close_to_tell": 3}, "mean_difference": -2.03, "mean_absolute_difference_as_percent_of_the_mean_size": 7.4, "mean_absolute_difference_in_changes_between_members_as_percent_of_their_mean_size": 5.6}, "PBE0-D3(BJ) against ωB97M-V": {"on_each_member's_sign": {"agree": 3, "disagree": 0, "too_close_to_tell": 1}, "on_each_pair's_order": {"agree": 3, "disagree": 0, "too_close_to_tell": 3}, "mean_difference": -13.8, "mean_absolute_difference_as_percent_of_the_mean_size": 50.2, "mean_absolute_difference_in_changes_between_members_as_percent_of_their_mean_size": 6.0}, "r²SCAN-D4 against ωB97M-V": {"on_each_member's_sign": {"agree": 3, "disagree": 1}, "on_each_pair's_order": {"agree": 3, "disagree": 0, "too_close_to_tell": 3}, "mean_difference": -19.5, "mean_absolute_difference_as_percent_of_the_mean_size": 71.1, "mean_absolute_difference_in_changes_between_members_as_percent_of_their_mean_size": 9.6}}}]}